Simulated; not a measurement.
{"formula": "LaNi4Sn", "space_group": "Cmmm", "property": "plasma frequency and Fermi velocity", "method": {"name": "r²SCAN", "program": "The DFT code and BoltzTraP2 26.3.1", "known_error": "In our tests on 28 metals, its plasma frequencies missed the measured ones by 13% in the median and were mostly too high, most of all in the magnets Fe and FeSn, at 1.7 and 2.6 times the measured."}, "notes": ["BoltzTraP2 interpolated the bands from 14190 irreducible k-points. The sums over the Fermi surface are at 300 K, without spin–orbit coupling. The plasma frequency is Drude's, unscreened. All electrons are taken to have one mean free path λ, which isn't calculated. Correlations that make electrons heavier are left out."], "values": {"plasma_frequency_eV": 4.18, "rms_fermi_velocity_1e5_m_per_s": 3.61, "resistivity_times_mean_free_path_1e-16_ohm_m2": 10.9, "lowest_plasma_frequency_eV": 3.69, "highest_plasma_frequency_eV": 4.85, "resistivity_times_mean_free_path_along_best_axis_1e-16_ohm_m2": 8.54, "resistivity_times_mean_free_path_along_worst_axis_1e-16_ohm_m2": 13.3}, "structure": {"cell": {"a": 5.204, "b": 8.868, "c": 4.122}, "sites": [["La", "2a", 0, 0, 0], ["Ni", "4f", 0.25, 0.25, 0.5], ["Ni", "4i", 0, 0.3121, 0], ["Sn", "2c", 0.5, 0, 0.5]], "relaxed_in": "r²SCAN", "starting_structure": "a guess, made by putting other elements into another crystal's structure, and relaxing or resizing it with learned potentials"}, "ground_state": {"method": "r²SCAN", "program": "dft", "energy_above_hull_meV_per_atom": 31, "magnetic_order": "none"}, "notes_on_the_results": {"notes": ["The plasma frequency is 4.85 eV along b, 3.89 along c and 3.69 along a, with a root mean square of 4.18. On their own k-mesh, these sums have 0.81 states per eV and atom at the Fermi level.", "The resistivity times λ is 8.54 × 10⁻¹⁶ Ω m² along b, 12.0 along c and 13.3 along a, with a harmonic mean of 10.9."]}, "run_times": {"this_property": ["r²SCAN single point with band energies, 6 runs (6 atoms, 504 k-points): from 19 s (bands at 135 k-points) to 33 s (bands at 320 k-points) on 4 vCPUs (AMD EPYC), summing to 2.8 min.", "r²SCAN single point with band energies, 18 runs (6 atoms, 504 k-points): from 10 s (bands at 360 k-points) to 19 s (bands at 1,308 k-points) on 16 vCPUs (AMD EPYC), summing to 4.7 min.", "BoltzTraP2, band interpolation and Boltzmann transport, 4 runs (6 atoms, 5 bands): from 3 s (135 irreducible k-points) to 42 s (2,392 irreducible k-points) on 4 vCPUs (AMD EPYC), summing to 57 s.", "BoltzTraP2, band interpolation and Boltzmann transport, 2 runs (6 atoms, 5 bands): 2.6 min (6,544 irreducible k-points) and 16 min (14,190 irreducible k-points) on 32 vCPUs (AMD EPYC).", "Together these used 12 vCPU-hours."]}}